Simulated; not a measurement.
{"series": "Defects on a site of Hf in polar Hf0.5Zr0.5O2 with its cations ordered, at the charge -3", "what_changes": "the guest", "about": "These values are gathered from the members' own records, and the series may have further members that aren't given here. A pair of members is compared in the methods that have both. The methods disagree on it if two put it in opposite orders, each by more than any stated margin, and it's otherwise too close to tell if one is within that margin. Signs are counted likewise. A percentage is null where the mean size is within the margin. Agreement between methods doesn't show that they're right.", "quantities": [{"quantity": "the relaxation volume with the Fermi level tied to the valence band's edge, in Å³", "methods_and_checks": ["Plane-wave PAW DFT, from supercells' stresses, with each method on its own lattice. Against measurements, and as a share of their mean size, HSE06 missed the volumes of 12 dopants in Si, Ge, GaAs and diamond by 20% on average, the pressure shifts of 16 levels in Si, Ge, GaAs and InP by 19%, and the traceless dipoles of 6 defects in Si and diamond by 26%, with every clear sign right. Most of those levels' shifts are largely the band's own. No other host was checked, and so no oxide or nitride."], "members": [{"member": "Ag on a site of Hf", "HSE06": 13.3, "DD-r²SCAN": 13.0, "r²SCAN": 12.8}, {"member": "Co on a site of Hf", "HSE06": 6.3, "DD-r²SCAN": 6.3, "r²SCAN": 5.7}, {"member": "Cu on a site of Hf", "HSE06": 8.5, "DD-r²SCAN": 8.1, "r²SCAN": 8.4}], "agreement": {"margin": 0.7, "all methods": {"on_each_member's_sign": {"agree": 3, "disagree": 0}, "on_each_pair's_order": {"agree": 3, "disagree": 0}}, "DD-r²SCAN against HSE06": {"on_each_member's_sign": {"agree": 3, "disagree": 0}, "on_each_pair's_order": {"agree": 3, "disagree": 0}, "mean_difference": -0.233, "mean_absolute_difference_as_percent_of_the_mean_size": 2.5, "mean_absolute_difference_in_changes_between_members_as_percent_of_their_mean_size": 5.7}, "r²SCAN against HSE06": {"on_each_member's_sign": {"agree": 3, "disagree": 0}, "on_each_pair's_order": {"agree": 3, "disagree": 0}, "mean_difference": -0.4, "mean_absolute_difference_as_percent_of_the_mean_size": 4.3, "mean_absolute_difference_in_changes_between_members_as_percent_of_their_mean_size": 7.1}}}]}